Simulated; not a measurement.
{"formula": "Na8Sb2Po", "space_group": "Immm", "property": "effective masses", "method": {"name": "r²SCAN+rVV10 without spin–orbit coupling or phonons, as the bare bands' conductivity masses, averaged over each edge's carriers at 300 K", "program": "The DFT code and BoltzTraP2 26.3.1", "known_error": "In our tests against HSE06 with spin–orbit coupling, r²SCAN's mean masses were 8% off for the electrons of 12 semiconductors and 13% off for the holes of nine, which were mostly too light."}, "notes": ["A carrier's mass is the harmonic mean over directions.", "The distance to the next band is the least at one k-point, among the states within 0.1 eV of the edge.", "Spin–orbit coupling on its heavy atoms can change the masses markedly.", "Coordinates of k are in the reciprocal axes of the conventional cell.", "The remaining notes are on the crystal's structure and ground state.", "Nearly all the compounds of Po from which the hull is built are copies of like elements' compounds, so a missing competing phase is likelier than usual.", "Without spin–orbit coupling, a narrow gap in r²SCAN+rVV10 of a compound of Sb, Te, Hg or Tl can be too wide as well as too narrow."], "caution": "Some of these results are doubtful; see the notes after them.", "values": {"electron_mass_mₑ": 0.12, "electron_masses_by_direction_mₑ": {"along b": 0.11, "along c": 0.13, "along a": 0.13}, "electron_density_of_states_mass_mₑ": 0.12, "effective_density_of_conduction_states_at_300_K_per_cm3": 9.8e+17, "conduction_bottom_at": "Γ", "distance_to_the_next_conduction_band_eV": 1.51, "hole_mass_mₑ": 0.69, "hole_masses_by_direction_mₑ": {"along a": 0.28, "along b": 1.6, "along c": 9.0}, "hole_density_of_states_mass_mₑ": 1.4, "effective_density_of_valence_states_at_300_K_per_cm3": 4e+19, "valence_top_at": "zone-boundary point k = (0, 0, 1)", "distance_to_the_next_valence_band_eV": 0.13}, "structure": {"cell": {"a": 5.227, "b": 7.487, "c": 15.721}, "sites": [["Na", "4g", 0, 0.2891, 0], ["Na", "4i", 0, 0, 0.177], ["Na", "8l", 0, 0.2299, 0.3422], ["Sb", "4j", 0.5, 0, 0.3211], ["Po", "2b", 0, 0.5, 0.5]], "relaxed_in": "r²SCAN+rVV10", "starting_structure": "a guess, made by putting other elements into another crystal's structure, with its cell estimated from like compounds, by learned potentials and a fit to DFT's volumes"}, "ground_state": {"method": "r²SCAN+rVV10", "program": "dft", "energy_above_hull_meV_per_atom": 9, "magnetic_order": "none"}, "notes_on_the_results": {"notes": ["With spin–orbit coupling the valence top is at Γ, so the holes' masses may differ from these."]}, "run_times": {"this_property": ["r²SCAN+rVV10 single point with band energies, 6 runs (11 atoms, 72 k-points): from 14 s (bands at 233 k-points) to 51 s (bands at 320 k-points) on 16 vCPUs, summing to 2.8 min.", "BoltzTraP2, band interpolation and Boltzmann transport (11 atoms, 4 bands, 670 irreducible k-points): 20 s on 4 vCPUs (AMD EPYC).", "Together these used 46 vCPU-minutes."]}}